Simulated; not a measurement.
{"series": "He in silicides, at vacancies", "what_changes": "the host", "about": "These values are gathered from the members' own records, and the series may have further members that aren't given here. A pair of members is compared in the methods that have both. The methods disagree on it if two put it in opposite orders, each by more than any stated margin, and it's otherwise too close to tell if one is within that margin. Signs are counted likewise. A percentage is null where the mean size is within the margin. Agreement between methods doesn't show that they're right.", "quantities": [{"quantity": "the static solution energy from the guest's element, with the removed atom going to its own pure element, in eV", "methods_and_checks": ["The guest's element is taken as He gas. Calculated in VASP, in an ideal crystal, at r²SCAN's structures, which began from learned potentials' searches. The other methods are single points. We found no sound measurement for this sort of guest and host, so these values are unchecked."], "members": [{"member": "C49 TiSi₂ (Si site)", "note": "Si has 2 kinds of site, and its lowest vacancy found is on the Wyckoff site 4c with or without the guest.", "r²SCAN": 2.42, "r²SCAN+rVV10": 2.5, "PBEsol": 2.75, "RPBE": 2.47}, {"member": "C49 TiSi₂ (Ti site)", "r²SCAN": 4.08, "r²SCAN+rVV10": 4.1, "PBEsol": 3.97, "RPBE": 3.87}, {"member": "TiSi (Si site)", "r²SCAN": 3.83, "r²SCAN+rVV10": 3.9, "PBEsol": 3.92, "RPBE": 3.77}, {"member": "TiSi (Ti site)", "r²SCAN": 4.47, "r²SCAN+rVV10": 4.54, "PBEsol": 4.42, "RPBE": 4.26}, {"member": "TiSi₂ (Si site)", "r²SCAN": 3.75, "r²SCAN+rVV10": 3.86, "PBEsol": 4.12, "RPBE": 3.82}, {"member": "TiSi₂ (Ti site)", "r²SCAN": 5.4, "r²SCAN+rVV10": 5.45, "PBEsol": 5.24, "RPBE": 5.14}, {"member": "Ti₅Si₃ (Si site)", "r²SCAN": 5.39, "r²SCAN+rVV10": 5.47, "PBEsol": 5.36, "RPBE": 5.23}, {"member": "Ti₅Si₃ (Ti site)", "note": "Ti has 2 kinds of site, and its lowest vacancy found is on the Wyckoff site 4d with or without the guest.", "r²SCAN": 4.29, "r²SCAN+rVV10": 4.33, "PBEsol": 4.29, "RPBE": 4.15}, {"member": "VSi₂ (Si site)", "r²SCAN": 4.23, "r²SCAN+rVV10": 4.32, "PBEsol": 4.4, "RPBE": 4.15}, {"member": "VSi₂ (V site)", "r²SCAN": 4.77, "r²SCAN+rVV10": 4.8, "PBEsol": 4.5, "RPBE": 4.54}, {"member": "CoSi (Co site)", "note": "Its own record lists a doubt.", "r²SCAN": 3.49, "r²SCAN+rVV10": 3.52, "PBEsol": 3.61, "RPBE": 3.59}, {"member": "CoSi (Si site)", "note": "Its own record lists a doubt.", "r²SCAN": 4.8, "r²SCAN+rVV10": 4.92, "PBEsol": 5.05, "RPBE": 4.58}, {"member": "CoSi₂ (Co site)", "note": "The guest is hardly bound, or repelled, at the places tried near that vacancy, and one further off may bind it more.", "r²SCAN": 4.18, "r²SCAN+rVV10": 4.15, "PBEsol": 4.14, "RPBE": 4.19}, {"member": "CoSi₂ (Si site)", "note": "The guest is hardly bound, or repelled, at the places tried near that vacancy, and one further off may bind it more.", "r²SCAN": 4.38, "r²SCAN+rVV10": 4.45, "PBEsol": 4.4, "RPBE": 4.05}, {"member": "NiSi (Ni site)", "r²SCAN": 4.3, "r²SCAN+rVV10": 4.32, "PBEsol": 4.14, "RPBE": 4.11}, {"member": "NiSi (Si site)", "r²SCAN": 3.15, "r²SCAN+rVV10": 3.26, "PBEsol": 3.55, "RPBE": 3.09}, {"member": "Ni₂Si (Ni site)", "note": "Ni has 2 kinds of site, and its lowest vacancy found is on the Wyckoff site 4c alone, and on another site 4c with the guest, so the binding energy includes that move.", "r²SCAN": 3.02, "r²SCAN+rVV10": 3.07, "PBEsol": 3.06, "RPBE": 2.98}, {"member": "Ni₂Si (Si site)", "r²SCAN": 4.17, "r²SCAN+rVV10": 4.28, "PBEsol": 4.42, "RPBE": 3.95}, {"member": "Ni₃Si (Ni site)", "note": "Its own record lists a doubt.", "r²SCAN": 3.75, "r²SCAN+rVV10": 3.81, "PBEsol": 3.74, "RPBE": 3.59}, {"member": "Ni₃Si (Si site)", "note": "Its own record lists a doubt.", "r²SCAN": 5.32, "r²SCAN+rVV10": 5.47, "PBEsol": 5.65, "RPBE": 5.02}, {"member": "ZrSi₂ (Si site)", "note": "Si has 2 kinds of site, and its lowest vacancy found is on the Wyckoff site 4c with or without the guest.", "r²SCAN": 2.17, "r²SCAN+rVV10": 2.24, "PBEsol": 2.54, "RPBE": 2.33}, {"member": "ZrSi₂ (Zr site)", "r²SCAN": 4.45, "r²SCAN+rVV10": 4.5, "PBEsol": 4.45, "RPBE": 4.33}, {"member": "NbSi₂ (Nb site)", "r²SCAN": 5.13, "r²SCAN+rVV10": 5.17, "PBEsol": 4.86, "RPBE": 4.86}, {"member": "NbSi₂ (Si site)", "r²SCAN": 4.11, "r²SCAN+rVV10": 4.22, "PBEsol": 4.39, "RPBE": 4.1}, {"member": "MoSi₂ (Mo site)", "note": "Its own record lists a doubt.", "r²SCAN": 5.39, "r²SCAN+rVV10": 5.43, "PBEsol": 5.08, "RPBE": 5.09}, {"member": "MoSi₂ (Si site)", "note": "Its own record lists a doubt.", "r²SCAN": 4.02, "r²SCAN+rVV10": 4.13, "PBEsol": 4.32, "RPBE": 4.1}, {"member": "Mo₃Si (Mo site)", "r²SCAN": 3.67, "r²SCAN+rVV10": 3.73, "PBEsol": 3.67, "RPBE": 3.63}, {"member": "Mo₃Si (Si site)", "note": "That vacancy isn't a plain one: with the guest a host atom takes another element's site.", "r²SCAN": 6.1, "r²SCAN+rVV10": 6.21, "PBEsol": 6.2, "RPBE": 5.85}, {"member": "CsCl-type RuSi (Ru site)", "r²SCAN": 3.76, "r²SCAN+rVV10": 3.8, "PBEsol": 3.6, "RPBE": 3.71}, {"member": "CsCl-type RuSi (Si site)", "r²SCAN": 1.79, "r²SCAN+rVV10": 1.92, "PBEsol": 2.38, "RPBE": 2.14}, {"member": "RhSi (Rh site)", "r²SCAN": 4.51, "r²SCAN+rVV10": 4.55, "PBEsol": 4.31, "RPBE": 4.34}, {"member": "RhSi (Si site)", "r²SCAN": 4.35, "r²SCAN+rVV10": 4.49, "PBEsol": 4.62, "RPBE": 4.27}, {"member": "Pd₂Si (Pd site)", "note": "Pd has 2 kinds of site, and its lowest vacancy found is on the Wyckoff site 3g with or without the guest.", "r²SCAN": 2.43, "r²SCAN+rVV10": 2.54, "PBEsol": 2.56, "RPBE": 2.42}, {"member": "Pd₂Si (Si site)", "note": "Si has 2 kinds of site, and its lowest vacancy found is on the Wyckoff site 2c with or without the guest.", "r²SCAN": 3.56, "r²SCAN+rVV10": 3.77, "PBEsol": 4.23, "RPBE": 3.43}, {"member": "TaSi₂ (Si site)", "r²SCAN": 3.78, "r²SCAN+rVV10": 3.87, "PBEsol": 4.03, "RPBE": 3.72}, {"member": "TaSi₂ (Ta site)", "r²SCAN": 4.54, "r²SCAN+rVV10": 4.58, "PBEsol": 4.29, "RPBE": 4.27}, {"member": "WSi₂ (Si site)", "note": "Its own record lists a doubt.", "r²SCAN": 3.94, "r²SCAN+rVV10": 4.03, "PBEsol": 4.08, "RPBE": 3.81}, {"member": "WSi₂ (W site)", "note": "Its own record lists a doubt.", "r²SCAN": 4.59, "r²SCAN+rVV10": 4.63, "PBEsol": 4.31, "RPBE": 4.29}, {"member": "IrSi (Ir site)", "r²SCAN": 3.41, "r²SCAN+rVV10": 3.45, "PBEsol": 3.22, "RPBE": 3.31}, {"member": "IrSi (Si site)", "r²SCAN": 5.03, "r²SCAN+rVV10": 5.16, "PBEsol": 5.18, "RPBE": 4.89}], "agreement": {"margin": 0.03, "all methods": {"on_each_member's_sign": {"agree": 40, "disagree": 0}, "on_each_pair's_order": {"agree": 668, "disagree": 76, "too_close_to_tell": 36}}, "r²SCAN+rVV10 against r²SCAN": {"on_each_member's_sign": {"agree": 40, "disagree": 0}, "on_each_pair's_order": {"agree": 749, "disagree": 3, "too_close_to_tell": 28}, "mean_difference": 0.0755, "mean_absolute_difference_as_percent_of_the_mean_size": 1.9, "mean_absolute_difference_in_changes_between_members_as_percent_of_their_mean_size": 4.9}, "PBEsol against r²SCAN": {"on_each_member's_sign": {"agree": 40, "disagree": 0}, "on_each_pair's_order": {"agree": 679, "disagree": 58, "too_close_to_tell": 43}, "mean_difference": 0.0783, "mean_absolute_difference_as_percent_of_the_mean_size": 4.9, "mean_absolute_difference_in_changes_between_members_as_percent_of_their_mean_size": 27.2}, "RPBE against r²SCAN": {"on_each_member's_sign": {"agree": 40, "disagree": 0}, "on_each_pair's_order": {"agree": 730, "disagree": 19, "too_close_to_tell": 31}, "mean_difference": -0.112, "mean_absolute_difference_as_percent_of_the_mean_size": 3.7, "mean_absolute_difference_in_changes_between_members_as_percent_of_their_mean_size": 15.6}}}, {"quantity": "the static binding energy of an interstitial guest to the vacancy, positive where they attract, in eV", "methods_and_checks": ["Calculated in VASP, in an ideal crystal, at r²SCAN's structures, which began from learned potentials' searches. The other methods are single points. We found no sound measurement for this sort of guest and host, so these values are unchecked."], "members": [{"member": "C49 TiSi₂ (Si site)", "note": "Si has 2 kinds of site, and its lowest vacancy found is on the Wyckoff site 4c with or without the guest.", "r²SCAN": 2.37, "r²SCAN+rVV10": 2.39, "PBEsol": 2.21, "RPBE": 2.22}, {"member": "C49 TiSi₂ (Ti site)", "r²SCAN": 2.95, "r²SCAN+rVV10": 2.98, "PBEsol": 2.78, "RPBE": 2.72}, {"member": "TiSi (Si site)", "r²SCAN": 2.91, "r²SCAN+rVV10": 2.93, "PBEsol": 2.74, "RPBE": 2.73}, {"member": "TiSi (Ti site)", "r²SCAN": 2.84, "r²SCAN+rVV10": 2.86, "PBEsol": 2.68, "RPBE": 2.79}, {"member": "TiSi₂ (Si site)", "r²SCAN": 2.65, "r²SCAN+rVV10": 2.7, "PBEsol": 2.61, "RPBE": 2.59}, {"member": "TiSi₂ (Ti site)", "r²SCAN": 2.72, "r²SCAN+rVV10": 2.78, "PBEsol": 2.73, "RPBE": 2.74}, {"member": "Ti₅Si₃ (Si site)", "r²SCAN": 0.96, "r²SCAN+rVV10": 0.96, "PBEsol": 0.9, "RPBE": 0.9}, {"member": "Ti₅Si₃ (Ti site)", "note": "Ti has 2 kinds of site, and its lowest vacancy found is on the Wyckoff site 4d with or without the guest.", "r²SCAN": 0.86, "r²SCAN+rVV10": 0.86, "PBEsol": 0.78, "RPBE": 0.91}, {"member": "VSi₂ (Si site)", "r²SCAN": 3.22, "r²SCAN+rVV10": 3.24, "PBEsol": 3.04, "RPBE": 3.11}, {"member": "VSi₂ (V site)", "r²SCAN": 3.76, "r²SCAN+rVV10": 3.79, "PBEsol": 3.63, "RPBE": 3.64}, {"member": "CoSi (Co site)", "note": "Its own record lists a doubt.", "r²SCAN": 3.82, "r²SCAN+rVV10": 3.87, "PBEsol": 3.7, "RPBE": 3.57}, {"member": "CoSi (Si site)", "note": "Its own record lists a doubt.", "r²SCAN": 4.0, "r²SCAN+rVV10": 4.05, "PBEsol": 3.79, "RPBE": 3.71}, {"member": "CoSi₂ (Co site)", "note": "The guest is hardly bound, or repelled, at the places tried near that vacancy, and one further off may bind it more.", "r²SCAN": -0.03, "r²SCAN+rVV10": -0.04, "PBEsol": -0.06, "RPBE": -0.05}, {"member": "CoSi₂ (Si site)", "note": "The guest is hardly bound, or repelled, at the places tried near that vacancy, and one further off may bind it more.", "r²SCAN": 0.01, "r²SCAN+rVV10": 0.0, "PBEsol": -0.02, "RPBE": 0.02}, {"member": "NiSi (Ni site)", "r²SCAN": 1.76, "r²SCAN+rVV10": 1.76, "PBEsol": 1.63, "RPBE": 1.64}, {"member": "NiSi (Si site)", "r²SCAN": 2.51, "r²SCAN+rVV10": 2.52, "PBEsol": 2.25, "RPBE": 2.28}, {"member": "Ni₂Si (Ni site)", "note": "Ni has 2 kinds of site, and its lowest vacancy found is on the Wyckoff site 4c alone, and on another site 4c with the guest, so the binding energy includes that move.", "r²SCAN": 2.94, "r²SCAN+rVV10": 2.99, "PBEsol": 2.93, "RPBE": 2.77}, {"member": "Ni₂Si (Si site)", "r²SCAN": 2.68, "r²SCAN+rVV10": 2.73, "PBEsol": 2.67, "RPBE": 2.47}, {"member": "Ni₃Si (Ni site)", "note": "Its own record lists a doubt.", "r²SCAN": 2.97, "r²SCAN+rVV10": 3.03, "PBEsol": 2.96, "RPBE": 2.9}, {"member": "Ni₃Si (Si site)", "note": "Its own record lists a doubt.", "r²SCAN": 3.52, "r²SCAN+rVV10": 3.57, "PBEsol": 3.43, "RPBE": 3.39}, {"member": "ZrSi₂ (Si site)", "note": "Si has 2 kinds of site, and its lowest vacancy found is on the Wyckoff site 4c with or without the guest.", "r²SCAN": 1.8, "r²SCAN+rVV10": 1.81, "PBEsol": 1.73, "RPBE": 1.72}, {"member": "ZrSi₂ (Zr site)", "r²SCAN": 2.32, "r²SCAN+rVV10": 2.35, "PBEsol": 2.22, "RPBE": 2.19}, {"member": "NbSi₂ (Nb site)", "r²SCAN": 3.55, "r²SCAN+rVV10": 3.61, "PBEsol": 3.47, "RPBE": 3.42}, {"member": "NbSi₂ (Si site)", "r²SCAN": 3.02, "r²SCAN+rVV10": 3.06, "PBEsol": 2.86, "RPBE": 2.89}, {"member": "MoSi₂ (Mo site)", "note": "Its own record lists a doubt.", "r²SCAN": 4.44, "r²SCAN+rVV10": 4.47, "PBEsol": 4.19, "RPBE": 4.19}, {"member": "MoSi₂ (Si site)", "note": "Its own record lists a doubt.", "r²SCAN": 4.18, "r²SCAN+rVV10": 4.19, "PBEsol": 3.67, "RPBE": 3.69}, {"member": "Mo₃Si (Mo site)", "r²SCAN": 4.19, "r²SCAN+rVV10": 4.24, "PBEsol": 4.08, "RPBE": 4.04}, {"member": "Mo₃Si (Si site)", "note": "That vacancy isn't a plain one: with the guest a host atom takes another element's site.", "r²SCAN": 3.24, "r²SCAN+rVV10": 3.26, "PBEsol": 3.11, "RPBE": 3.26}, {"member": "CsCl-type RuSi (Ru site)", "r²SCAN": 4.33, "r²SCAN+rVV10": 4.4, "PBEsol": 4.35, "RPBE": 4.24}, {"member": "CsCl-type RuSi (Si site)", "r²SCAN": 4.53, "r²SCAN+rVV10": 4.61, "PBEsol": 4.42, "RPBE": 4.36}, {"member": "RhSi (Rh site)", "r²SCAN": 2.23, "r²SCAN+rVV10": 2.24, "PBEsol": 2.16, "RPBE": 2.15}, {"member": "RhSi (Si site)", "r²SCAN": 2.48, "r²SCAN+rVV10": 2.49, "PBEsol": 2.25, "RPBE": 2.26}, {"member": "Pd₂Si (Pd site)", "note": "Pd has 2 kinds of site, and its lowest vacancy found is on the Wyckoff site 3g with or without the guest.", "r²SCAN": 1.38, "r²SCAN+rVV10": 1.53, "PBEsol": 1.73, "RPBE": 1.29}, {"member": "Pd₂Si (Si site)", "note": "Si has 2 kinds of site, and its lowest vacancy found is on the Wyckoff site 2c with or without the guest.", "r²SCAN": 1.01, "r²SCAN+rVV10": 1.11, "PBEsol": 1.3, "RPBE": 0.93}, {"member": "TaSi₂ (Si site)", "r²SCAN": 3.03, "r²SCAN+rVV10": 3.04, "PBEsol": 2.81, "RPBE": 2.84}, {"member": "TaSi₂ (Ta site)", "r²SCAN": 3.69, "r²SCAN+rVV10": 3.72, "PBEsol": 3.52, "RPBE": 3.47}, {"member": "WSi₂ (Si site)", "note": "Its own record lists a doubt.", "r²SCAN": 3.83, "r²SCAN+rVV10": 3.85, "PBEsol": 3.53, "RPBE": 3.58}, {"member": "WSi₂ (W site)", "note": "Its own record lists a doubt.", "r²SCAN": 4.48, "r²SCAN+rVV10": 4.51, "PBEsol": 4.2, "RPBE": 4.21}, {"member": "IrSi (Ir site)", "r²SCAN": 1.91, "r²SCAN+rVV10": 1.92, "PBEsol": 1.81, "RPBE": 1.83}, {"member": "IrSi (Si site)", "r²SCAN": 1.96, "r²SCAN+rVV10": 1.94, "PBEsol": 1.68, "RPBE": 1.79}], "agreement": {"margin": 0.03, "all methods": {"on_each_member's_sign": {"agree": 38, "disagree": 0, "too_close_to_tell": 2}, "on_each_pair's_order": {"agree": 736, "disagree": 17, "too_close_to_tell": 27}}, "r²SCAN+rVV10 against r²SCAN": {"on_each_member's_sign": {"agree": 38, "disagree": 0, "too_close_to_tell": 2}, "on_each_pair's_order": {"agree": 766, "disagree": 0, "too_close_to_tell": 14}, "mean_difference": 0.0325, "mean_absolute_difference_as_percent_of_the_mean_size": 1.2, "mean_absolute_difference_in_changes_between_members_as_percent_of_their_mean_size": 2.6}, "PBEsol against r²SCAN": {"on_each_member's_sign": {"agree": 38, "disagree": 0, "too_close_to_tell": 2}, "on_each_pair's_order": {"agree": 746, "disagree": 13, "too_close_to_tell": 21}, "mean_difference": -0.114, "mean_absolute_difference_as_percent_of_the_mean_size": 5.3, "mean_absolute_difference_in_changes_between_members_as_percent_of_their_mean_size": 11.1}, "RPBE against r²SCAN": {"on_each_member's_sign": {"agree": 38, "disagree": 0, "too_close_to_tell": 2}, "on_each_pair's_order": {"agree": 749, "disagree": 7, "too_close_to_tell": 24}, "mean_difference": -0.141, "mean_absolute_difference_as_percent_of_the_mean_size": 5.2, "mean_absolute_difference_in_changes_between_members_as_percent_of_their_mean_size": 8.4}}}]}